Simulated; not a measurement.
{"formula": "ZrSn3F10", "space_group": "Cmcm", "property": "phonon spectrum", "method": {"name": "harmonic phonons by finite displacements in r²SCAN+rVV10", "program": "Our DFT code for the forces and phonopy 4.13 for the interpolation, with our own scripts for the force constants and sums", "known_error": "In our tests of r²SCAN, 11 of 136 crystals with a measured structure had an imaginary mode, and in 7 crystals whose lowest mode was at 20i to 73i cm⁻¹, VASP's lay within 9 cm⁻¹ of it."}, "notes": ["The force constants are from frozen waves at 6 distinct wavevectors, on a superlattice that is at least 11 Å across.", "The LO–TO splitting is from Born charges and ε∞ found by perturbation theory in our DFT code with r²SCAN.", "The optical frequencies at Γ are without the shift of the longitudinal modes.", "The zone's boundary is listed only where a wave doubles the cell.", "The dispersion's lines are in the reciprocal axes of the conventional cell, and run from Γ up to the wave that doubles the primitive cell. A point with * is interpolated, which is least sure for the lowest branches, and can make a real mode imaginary. At ζ = 0 the longitudinal modes have their shift for that direction.", "A negative frequency is an imaginary one.", "Wavevectors q are in the reciprocal axes of the conventional cell.", "The values leave out spin–orbit coupling.", "The remaining notes are on the crystal's structure and ground state.", "The gap of a halide in r²SCAN+rVV10 is typically 25 to 35% too narrow, by our tests."], "caution": "Some of these results are doubtful; see the notes after them.", "values": {"has_imaginary_modes": true, "most_imaginary_frequency_cm-1": -82, "most_imaginary_at": "q = (1, 0, 1/2)", "highest_frequency_cm-1": 583, "optical_frequencies_at_gamma_cm-1": [-48, -46, -31, 21, 28, 34, 37, 38, 38, 53, 59, 72, 74, 79, 83, 84, 84, 85, 93, 93, 107, 110, 114, 115, 118, 129, 141, 147, 151, 162, 168, 176, 180, 183, 184, 187, 189, 190, 201, 203, 216, 218, 220, 220, 223, 226, 228, 232, 232, 234, 262, 265, 268, 274, 277, 278, 280, 288, 297, 303, 309, 312, 326, 332, 337, 341, 357, 368, 369, 375, 375, 379, 382, 392, 403, 435, 438, 469, 483, 570, 573], "highest_longitudinal_frequency_at_gamma_cm-1": 583, "frequencies_at_zone_boundary_cm-1": {"q = (1, 0, 1/2)": [-82, -82, -29, -29, 27, 27, 44, 44, 45, 45, 52, 52, 58, 58, 61, 61, 77, 77, 85, 85, 107, 107, 116, 116, 123, 123, 126, 126, 137, 137, 142, 142, 161, 161, 161, 161, 179, 179, 191, 191, 207, 207, 210, 210, 221, 221, 230, 230, 240, 240, 252, 252, 254, 254, 270, 270, 276, 276, 282, 282, 304, 304, 305, 305, 313, 313, 339, 339, 353, 353, 361, 361, 378, 378, 387, 387, 404, 404, 413, 413, 540, 540, 559, 559], "q = (1/2, 1/2, 1/2)": [-75, -75, -36, -36, 40, 40, 47, 47, 50, 50, 53, 53, 63, 63, 69, 69, 79, 79, 85, 85, 95, 95, 102, 102, 125, 125, 133, 133, 140, 140, 151, 151, 156, 156, 160, 160, 179, 179, 189, 189, 191, 191, 212, 212, 221, 221, 225, 225, 233, 233, 252, 252, 263, 263, 269, 269, 277, 277, 288, 288, 301, 301, 313, 313, 325, 325, 345, 345, 353, 353, 357, 357, 376, 376, 383, 383, 390, 390, 416, 416, 540, 540, 560, 560], "q = (1, 0, 0)": [-66, -58, -46, -33, 28, 31, 37, 40, 41, 44, 46, 55, 60, 65, 70, 71, 79, 85, 89, 91, 93, 97, 107, 112, 115, 123, 134, 135, 137, 138, 148, 155, 158, 160, 166, 168, 175, 179, 196, 198, 203, 207, 213, 217, 220, 224, 225, 229, 230, 231, 243, 245, 259, 267, 270, 271, 272, 280, 282, 283, 284, 286, 299, 315, 318, 322, 328, 333, 340, 340, 354, 369, 375, 379, 398, 400, 403, 430, 446, 468, 471, 484, 574, 577], "q = (0, 0, 1/2)": [-59, -59, -27, -27, 22, 22, 44, 44, 50, 50, 58, 58, 59, 59, 67, 67, 70, 70, 84, 84, 96, 96, 97, 97, 124, 124, 127, 127, 144, 144, 148, 148, 164, 164, 166, 166, 188, 188, 191, 191, 194, 194, 200, 200, 208, 208, 224, 224, 230, 230, 246, 246, 269, 269, 271, 271, 282, 282, 294, 294, 302, 302, 319, 319, 337, 337, 337, 337, 354, 354, 370, 370, 371, 371, 384, 384, 392, 392, 395, 395, 538, 538, 564, 564], "q = (1/2, 1/2, 0)": [-55, -52, -42, -29, 18, 24, 32, 35, 36, 41, 43, 53, 63, 70, 71, 71, 77, 78, 80, 89, 96, 100, 105, 105, 113, 114, 127, 130, 133, 146, 150, 155, 159, 164, 168, 174, 179, 187, 195, 205, 207, 207, 209, 212, 214, 217, 222, 226, 230, 232, 240, 243, 247, 268, 269, 274, 275, 278, 282, 282, 287, 292, 304, 306, 318, 318, 336, 336, 341, 343, 372, 373, 374, 377, 390, 394, 403, 431, 450, 456, 468, 483, 572, 576]}, "dispersion_cm-1": {"(ζ, 0, 0)": {"ζ = 0": [-48, -45, -31, 0, 0, 0, 21, 28, 37, 38, 38, 53, 59, 72, 74, 74, 79, 83, 84, 85, 93, 93, 107, 108, 110, 115, 118, 129, 132, 141, 147, 162, 164, 168, 176, 180, 184, 187, 189, 190, 201, 201, 203, 216, 218, 220, 220, 223, 226, 232, 232, 234, 262, 265, 268, 274, 274, 277, 278, 280, 288, 303, 305, 309, 312, 332, 333, 341, 357, 368, 369, 371, 375, 375, 379, 382, 403, 435, 438, 452, 469, 483, 570, 573], "ζ = 1/2*": [-56, -51, -50, -29, 25, 30, 31, 36, 38, 39, 46, 48, 62, 68, 71, 73, 78, 82, 83, 92, 93, 101, 109, 110, 114, 115, 128, 130, 130, 147, 152, 156, 160, 163, 171, 171, 175, 178, 196, 205, 206, 211, 211, 212, 214, 217, 220, 223, 224, 235, 241, 247, 255, 264, 269, 272, 275, 277, 280, 282, 287, 297, 304, 306, 318, 320, 336, 337, 342, 349, 357, 372, 373, 379, 394, 397, 410, 427, 445, 454, 468, 483, 573, 573], "ζ = 1": [-66, -58, -46, -33, 28, 31, 37, 40, 41, 44, 46, 55, 60, 65, 70, 71, 79, 85, 89, 91, 93, 97, 107, 112, 115, 123, 134, 135, 137, 138, 148, 155, 158, 160, 166, 168, 175, 179, 196, 198, 203, 207, 213, 217, 220, 224, 225, 229, 230, 231, 243, 245, 259, 267, 270, 271, 272, 280, 282, 283, 284, 286, 299, 315, 318, 322, 328, 333, 340, 340, 354, 369, 375, 379, 398, 400, 403, 430, 446, 468, 471, 484, 574, 577]}, "(0, ζ, 0)": {"ζ = 0": [-48, -45, -31, 0, 0, 0, 21, 28, 34, 37, 38, 38, 55, 59, 72, 74, 79, 83, 84, 84, 85, 93, 107, 110, 110, 114, 118, 129, 130, 141, 147, 151, 162, 168, 179, 180, 183, 187, 189, 190, 201, 203, 210, 216, 218, 220, 223, 226, 228, 232, 232, 234, 256, 265, 268, 274, 277, 278, 280, 288, 292, 297, 303, 309, 326, 331, 332, 337, 341, 357, 368, 369, 375, 379, 382, 392, 403, 417, 438, 469, 470, 483, 570, 583], "ζ = 1/2*": [-59, -49, -40, -19, 19, 23, 33, 37, 39, 40, 42, 50, 53, 60, 62, 71, 82, 83, 87, 90, 92, 95, 98, 105, 114, 124, 131, 131, 135, 137, 148, 150, 162, 165, 166, 180, 181, 185, 187, 197, 198, 206, 218, 218, 218, 222, 226, 229, 229, 229, 235, 239, 256, 265, 269, 270, 275, 279, 282, 286, 286, 291, 302, 311, 325, 330, 331, 333, 341, 341, 363, 369, 375, 376, 392, 393, 421, 429, 430, 468, 470, 483, 571, 581], "ζ = 1": [-66, -58, -46, -33, 28, 31, 37, 40, 41, 44, 46, 55, 60, 65, 70, 71, 79, 85, 89, 91, 93, 97, 107, 112, 115, 123, 134, 135, 137, 138, 148, 155, 158, 160, 166, 168, 175, 179, 196, 198, 203, 207, 213, 217, 220, 224, 225, 229, 230, 231, 243, 245, 259, 267, 270, 271, 272, 280, 282, 283, 284, 286, 299, 315, 318, 322, 328, 333, 340, 340, 354, 369, 375, 379, 398, 400, 403, 430, 446, 468, 471, 484, 574, 577]}, "(0, 0, ζ)": {"ζ = 0": [-48, -42, -31, 0, 0, 0, 21, 28, 34, 38, 38, 53, 59, 65, 72, 74, 83, 84, 84, 85, 93, 93, 107, 110, 114, 115, 118, 129, 141, 146, 147, 151, 162, 176, 177, 180, 183, 184, 187, 189, 190, 203, 216, 218, 220, 220, 223, 226, 228, 231, 232, 234, 262, 265, 268, 269, 274, 277, 278, 288, 297, 303, 309, 312, 326, 332, 333, 337, 341, 357, 368, 369, 375, 375, 379, 382, 392, 403, 435, 438, 483, 545, 570, 573], "ζ = 1/4*": [-60, -46, -44, -20, 22, 24, 44, 44, 45, 46, 49, 59, 59, 64, 66, 77, 78, 81, 87, 89, 92, 92, 93, 98, 112, 119, 127, 136, 139, 141, 156, 158, 162, 162, 168, 170, 181, 182, 189, 190, 191, 196, 205, 207, 213, 218, 220, 232, 234, 242, 244, 248, 257, 258, 260, 275, 278, 279, 285, 288, 302, 304, 316, 319, 320, 332, 338, 340, 354, 357, 364, 369, 371, 378, 379, 379, 392, 396, 413, 420, 513, 543, 566, 570], "ζ = 7/24*": [-60, -50, -42, -30, 26, 29, 45, 45, 46, 49, 52, 59, 59, 64, 71, 73, 76, 79, 85, 89, 91, 92, 95, 95, 116, 120, 130, 133, 140, 140, 158, 160, 160, 161, 164, 169, 183, 184, 187, 191, 192, 195, 203, 206, 211, 219, 219, 230, 235, 239, 246, 249, 258, 259, 263, 275, 278, 280, 286, 288, 302, 305, 313, 322, 323, 331, 338, 342, 356, 357, 362, 368, 372, 377, 379, 380, 392, 395, 408, 415, 520, 543, 565, 570], "ζ = 1/2": [-59, -59, -27, -27, 22, 22, 44, 44, 50, 50, 58, 58, 59, 59, 67, 67, 70, 70, 84, 84, 96, 96, 97, 97, 124, 124, 127, 127, 144, 144, 148, 148, 164, 164, 166, 166, 188, 188, 191, 191, 194, 194, 200, 200, 208, 208, 224, 224, 230, 230, 246, 246, 269, 269, 271, 271, 282, 282, 294, 294, 302, 302, 319, 319, 337, 337, 337, 337, 354, 354, 370, 370, 371, 371, 384, 384, 392, 392, 395, 395, 538, 538, 564, 564]}}, "density_of_states": {"bin_width_cm-1": 40, "percent_of_modes": [4, 12, 9, 9, 10, 11, 9, 8, 7, 7, 3, 1, 1, 1, 2], "percent_imaginary": 4.8}, "mean_frequency_cm-1": null, "zero_point_energy_meV_per_atom": null, "vibrational_entropy_J_per_K_mol_atoms": null, "isochoric_heat_capacity_J_per_K_mol_atoms": null}, "structure": {"cell": {"a": 10.887, "b": 12.456, "c": 5.874}, "sites": [["Zr", "4c", 0, 0.1825, 0.25], ["Sn", "4c", 0, 0.6318, 0.25], ["Sn", "8g", 0.221, 0.9096, 0.25], ["F", "8e", 0.3431, 0, 0], ["F", "8f", 0, 0.1005, 0.5434], ["F", "8g", 0.1654, 0.0882, 0.25], ["F", "16h", 0.1147, 0.2803, 0.0324]], "relaxed_in": "r²SCAN+rVV10", "starting_structure": "a guess, made by putting other elements into another crystal's structure, and relaxing or resizing it with learned potentials"}, "ground_state": {"method": "r²SCAN+rVV10", "program": "our DFT code", "energy_above_hull_meV_per_atom": 64, "magnetic_order": "none"}, "notes_on_the_results": {"notes": ["There are imaginary modes at 6 of the 6 wavevectors that were calculated. The lowest calculated mode is 82i cm⁻¹ at q = (1, 0, 1/2). It has 88% of its kinetic energy on F and 11% on Sn. F moves furthest. So the crystal would distort at 0 K, unless zero-point motion prevents it. Heat can make such a structure stable, which harmonic phonons can't show.", "The sums over the modes don't count as values, since they need every mode to be real. With every imaginary mode, which is 4.8% of all, taken as a real one of the same size, the sums over the zone give a mean frequency of 216 cm⁻¹, a zero-point energy of 40.2 meV per atom, and at 298 K an entropy of 31.9 and a heat capacity of 22.2 J/(K·mol of atoms). The lowest gap in the spectrum runs from 545 to 557 cm⁻¹."]}, "run_times": {"this_property": ["Our DFT code, r²SCAN+rVV10 single point (28 atoms, 32 k-points): 23 s on 4 vCPUs (AMD EPYC).", "Our DFT code, r²SCAN+rVV10 single point, 108 runs: from 9 s (28 atoms, 32 k-points) to 38 s (56 atoms, 16 k-points) on 16 vCPUs, summing to 37 min.", "Our DFT code, r²SCAN DFPT permittivity and Born charges with their ground state (28 atoms, 32 k-points, further k-points of its own for the field's response): 15 s on 16 vCPUs (AMD EPYC).", "phonopy, phonon spectrum and thermal properties from given force constants (28 atoms): 7 s on 4 vCPUs (AMD EPYC).", "phonopy, phonon density of states from given force constants (28 atoms): 3 s on 4 vCPUs (AMD EPYC).", "phonopy, phonon dispersion from given force constants (28 atoms): 2 s on 4 vCPUs (AMD EPYC).", "Together these used 9.9 vCPU-hours."]}}